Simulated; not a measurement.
{"material": "amorphous Si₈₆Ta₉Sc₅ oxynitride with 20% N", "family": "silicate, aluminate and oxynitride glasses", "design": {"Al": 0, "Mg": 0, "Sr": 0, "La": 0, "Y": 0, "Sc": 5, "Ta": 9, "Ti": 0, "nitrogen": 20}, "nominal_atomic_percent": {"Si": 30.32, "Ta": 3.17, "Sc": 1.76, "O": 51.8, "N": 12.95}, "method": "One small cell of this glass, which a learned potential quenched from the melt. r²SCAN in the DFT code relaxed the atoms without spin, in a cell whose volume the potential had set, and HSE06 was run on the result. A gap lies between a cell's highest filled and lowest empty levels at Γ, so tail and defect states count. The formation energy is from the elements' crystals and O₂ and N₂ molecules, with no correction. The quench is many orders of magnitude faster than any real melt's, and the glass has no hydrogen or pores, so a deposited film may be denser or lighter. This composition may crystallise, unmix or lose nitrogen when it is really melted.", "check_against_measurements": "None of these values has been checked against measurements.", "atoms_in_the_cell": {"N": 10, "O": 41, "Sc": 2, "Si": 24, "Ta": 2}, "shows_crystalline_order": false, "formation_energy_ev_per_atom": -2.491, "r2scan_gap_ev": 2.845, "hse06_gap_ev": 3.865, "relaxation": {"converged": true, "steps": 7, "energy_change_ev": -0.219, "largest_force_left_ev_per_angstrom": 0.053}, "structure_from_the_learned_potential": {"cubic_cell_side_angstrom": 10.344, "positions_angstrom": {"N": [[7.922, 5.861, 10.249], [3.402, 9.563, 6.919], [7.308, 9.092, 3.269], [3.666, 1.605, 0.767], [4.852, 9.628, 4.957], [6.263, 7.034, 5.543], [0.093, 5.116, 1.34], [0.654, 10.121, 0.423], [1.594, 8.871, 4.884], [10.071, 9.662, 3.121]], "O": [[6.05, 9.321, 7.625], [7.273, 3.761, 8.375], [1.943, 3.76, 4.674], [9.778, 4.18, 5.145], [5.107, 5.515, 3.318], [3.031, 5.013, 1.776], [9.79, 4.416, 8.98], [8.425, 10.222, 0.93], [9.621, 2.276, 0.572], [2.739, 9.801, 2.284], [7.503, 5.093, 4.156], [1.064, 2.82, 2.4], [5.231, 6.226, 0.8], [4.245, 2.91, 9.175], [7.641, 2.679, 5.248], [1.086, 6.094, 5.773], [5.337, 3.683, 1.262], [1.387, 6.633, 3.259], [8.861, 3.308, 2.854], [10.264, 7.135, 9.71], [0.741, 9.495, 7.813], [1.024, 1.236, 4.6], [5.417, 4.458, 5.733], [5.195, 0.268, 2.501], [2.571, 0.684, 8.856], [1.84, 7.178, 0.928], [9.632, 10.238, 5.924], [2.445, 8.227, 9.065], [1.203, 3.875, 7.151], [1.879, 5.568, 9.078], [1.602, 2.996, 9.586], [9.078, 0.483, 8.844], [8.269, 6.047, 7.515], [6.656, 8.364, 0.069], [8.457, 8.683, 7.619], [9.326, 7.76, 1.624], [3.256, 1.807, 3.428], [6.284, 1.419, 10.198], [5.902, 6.683, 8.616], [5.367, 1.346, 6.859], [3.374, 7.265, 5.043]], "Sc": [[6.988, 10.065, 9.523], [6.341, 3.066, 6.725]], "Si": [[6.414, 6.782, 10.18], [8.402, 3.771, 4.368], [1.759, 7.144, 4.761], [4.7, 5.089, 1.829], [1.802, 2.409, 3.791], [10.03, 3.382, 1.734], [1.616, 5.781, 1.886], [3.682, 0.805, 2.222], [1.008, 4.217, 8.705], [9.386, 6.42, 0.595], [3.314, 8.881, 5.373], [2.296, 9.605, 8.191], [0.897, 4.468, 5.698], [8.264, 4.959, 8.736], [1.532, 7.036, 9.606], [5.009, 10.162, 6.661], [6.013, 5.559, 4.711], [9.639, 0.712, 0.116], [5.874, 9.69, 3.616], [8.601, 9.196, 2.289], [0.348, 10.092, 4.672], [2.904, 2.033, 9.646], [5.102, 2.451, 0.197], [9.56, 9.832, 7.513]], "Ta": [[1.088, 9.04, 1.782], [6.95, 7.431, 7.193]]}}, "structure_relaxed_by_dft": {"cubic_cell_side_angstrom": 10.344, "positions_angstrom": {"N": [[7.918, 5.856, 10.232], [3.406, 9.542, 6.905], [7.275, 9.046, 3.261], [3.651, 1.623, 0.779], [4.857, 9.626, 4.951], [6.292, 6.989, 5.59], [0.094, 5.12, 1.349], [0.649, 10.121, 0.487], [1.58, 8.901, 4.874], [10.033, 9.644, 3.126]], "O": [[6.009, 9.275, 7.645], [7.274, 3.744, 8.374], [1.955, 3.771, 4.688], [9.781, 4.205, 5.141], [5.119, 5.511, 3.314], [3.042, 5.015, 1.779], [9.802, 4.422, 8.984], [8.422, 10.221, 0.924], [9.65, 2.281, 0.606], [2.713, 9.839, 2.353], [7.512, 5.1, 4.142], [1.07, 2.84, 2.42], [5.228, 6.233, 0.799], [4.26, 2.877, 9.168], [7.665, 2.685, 5.273], [1.1, 6.12, 5.752], [5.356, 3.674, 1.239], [1.404, 6.667, 3.233], [8.856, 3.305, 2.864], [10.258, 7.131, 9.695], [0.754, 9.489, 7.787], [0.984, 1.249, 4.575], [5.429, 4.433, 5.715], [5.173, 0.284, 2.491], [2.588, 0.672, 8.859], [1.829, 7.185, 0.928], [9.6, 10.254, 5.934], [2.454, 8.226, 9.061], [1.219, 3.901, 7.141], [1.893, 5.58, 9.077], [1.621, 2.999, 9.561], [9.146, 0.548, 8.858], [8.29, 6.023, 7.498], [6.656, 8.343, 0.033], [8.435, 8.763, 7.743], [9.277, 7.746, 1.616], [3.257, 1.826, 3.46], [6.253, 1.367, 10.165], [5.891, 6.589, 8.6], [5.371, 1.316, 6.851], [3.37, 7.296, 5.005]], "Sc": [[6.992, 10.014, 9.454], [6.331, 3.054, 6.717]], "Si": [[6.398, 6.763, 10.15], [8.402, 3.777, 4.38], [1.765, 7.168, 4.737], [4.725, 5.079, 1.821], [1.799, 2.424, 3.81], [10.03, 3.397, 1.77], [1.631, 5.783, 1.876], [3.665, 0.839, 2.241], [1.023, 4.233, 8.698], [9.373, 6.421, 0.579], [3.31, 8.909, 5.343], [2.308, 9.598, 8.173], [0.894, 4.498, 5.686], [8.262, 4.934, 8.72], [1.527, 7.048, 9.61], [5.02, 10.143, 6.665], [6.029, 5.535, 4.714], [9.628, 0.725, 0.133], [5.865, 9.699, 3.602], [8.573, 9.177, 2.277], [0.314, 10.108, 4.677], [2.918, 2.032, 9.643], [5.112, 2.431, 0.191], [9.568, 9.858, 7.529]], "Ta": [[1.097, 9.037, 1.844], [6.961, 7.398, 7.218]]}}, "run_times": ["a learned potential's quench at 7 K/ps in LAMMPS, 4 melts to a run, 4 runs (397 to 400 atoms): 3,427 to 4,502 s each on 4 vCPUs (AMD EPYC).", "a learned potential's quench of 6 small cells in LAMMPS (79 atoms): 339 s on 4 vCPUs (AMD EPYC).", "r²SCAN relaxation, 6 runs (77 to 79 atoms): 27 to 82 s each on 16 vCPUs (AMD EPYC).", "r²SCAN single point, 6 runs (77 to 79 atoms): 6 to 14 s each on 16 vCPUs (AMD EPYC, Intel Xeon).", "HSE06 single point, 6 runs (77 to 79 atoms): 15 to 25 s each on 16 vCPUs (AMD EPYC, Intel Xeon)."]}